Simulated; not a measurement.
{"series": "Guests on sites of Zn at the intrinsic stacking fault on (1 1 1) in zinc-blende ZnTe", "what_changes": "the guest", "about": "These values are gathered from the members' own records, and the series may have further members that aren't given here. A pair of members is compared in the methods that have both. The methods disagree on it if two put it in opposite orders, each by more than any stated margin, and it's otherwise too close to tell if one is within that margin. Signs are counted likewise. A percentage is null where the mean size is within the margin. Agreement between methods doesn't show that they're right.", "quantities": [{"quantity": "the segregation energy on the site nearest the fault's middle, in eV", "methods_and_checks": [{"for": ["Li on a site of Zn, at a charge of −1", "Na on a site of Zn, at a charge of −1", "Cu on a site of Zn, at a charge of −1", "Ag on a site of Zn, at a charge of −1"], "about": "Each energy is against a site far from the fault, and is negative where the fault binds the guest. The fault is polar: in r²SCAN an electron's potential energy steps by −0.018 eV across it, as the height rises towards the cation face. So a negative guest lies 0.018 eV higher anywhere below the fault, until free carriers screen the step. Its energies are shifted to count from the crystal on the other side, with the repeated cell's own field taken out. Every method takes r²SCAN's step, so they agree more than they otherwise would. r²SCAN relaxed a member in our DFT code, with plane waves and PAW, and any other functional is a single point on that structure, scaled to its own volume but for HSE06 and TASK. No segregation energy has been checked against a measurement."}, {"for": ["Be on a site of Zn, neutral", "Mg on a site of Zn, neutral", "Ca on a site of Zn, neutral", "Mn on a site of Zn, neutral", "Co on a site of Zn, neutral", "Cd on a site of Zn, neutral", "Hg on a site of Zn, neutral"], "about": "Each energy is against a site far from the fault, and is negative where the fault binds the guest. r²SCAN relaxed a member in our DFT code, with plane waves and PAW, and any other functional is a single point on that structure, scaled to its own volume but for HSE06 and TASK. No segregation energy has been checked against a measurement."}, {"for": ["Al on a site of Zn, at a charge of +1", "Sc on a site of Zn, at a charge of +1", "Fe on a site of Zn, at a charge of +1", "Ga on a site of Zn, at a charge of +1", "In on a site of Zn, at a charge of +1"], "about": "Each energy is against a site far from the fault, and is negative where the fault binds the guest. The fault is polar: in r²SCAN an electron's potential energy steps by −0.018 eV across it, as the height rises towards the cation face. So a positive guest lies 0.018 eV higher anywhere above the fault, until free carriers screen the step. Its energies are shifted to count from the crystal on the other side, with the repeated cell's own field taken out. Every method takes r²SCAN's step, so they agree more than they otherwise would. r²SCAN relaxed a member in our DFT code, with plane waves and PAW, and any other functional is a single point on that structure, scaled to its own volume but for HSE06 and TASK. No segregation energy has been checked against a measurement."}], "members": [{"member": "Li on a site of Zn, at a charge of −1", "r2SCAN": 0.0, "HSE06": 0.003, "PBEsol": 0.0}, {"member": "Be on a site of Zn, neutral", "r2SCAN": 0.015, "HSE06": 0.016, "PBEsol": 0.011}, {"member": "Na on a site of Zn, at a charge of −1", "r2SCAN": -0.047, "HSE06": -0.04, "PBEsol": -0.046}, {"member": "Mg on a site of Zn, neutral", "r2SCAN": -0.027, "HSE06": -0.023, "PBEsol": -0.029}, {"member": "Al on a site of Zn, at a charge of +1", "r2SCAN": -0.002, "HSE06": 0.002, "PBEsol": -0.004}, {"member": "Ca on a site of Zn, neutral", "r2SCAN": -0.098, "HSE06": -0.087, "PBEsol": -0.095}, {"member": "Sc on a site of Zn, at a charge of +1", "r2SCAN": -0.055, "HSE06": -0.048, "PBEsol": -0.059}, {"member": "Mn on a site of Zn, neutral", "r2SCAN": -0.019, "HSE06": -0.02, "PBEsol": -0.017}, {"member": "Fe on a site of Zn, at a charge of +1", "r2SCAN": 0.0, "HSE06": 0.0, "PBEsol": 0.0}, {"member": "Co on a site of Zn, neutral", "r2SCAN": 0.023, "HSE06": 0.012, "PBEsol": 0.039}, {"member": "Cu on a site of Zn, at a charge of −1", "r2SCAN": 0.032, "HSE06": 0.025, "PBEsol": 0.032}, {"member": "Ga on a site of Zn, at a charge of +1", "r2SCAN": 0.005, "HSE06": 0.007, "PBEsol": 0.005}, {"member": "Ag on a site of Zn, at a charge of −1", "r2SCAN": 0.0, "HSE06": 0.001, "PBEsol": 0.005, "r2SCAN in VASP": -0.004}, {"member": "Cd on a site of Zn, neutral", "r2SCAN": -0.023, "HSE06": -0.018, "PBEsol": -0.02}, {"member": "In on a site of Zn, at a charge of +1", "r2SCAN": -0.012, "HSE06": -0.007, "PBEsol": -0.011}, {"member": "Hg on a site of Zn, neutral", "r2SCAN": -0.015, "HSE06": -0.01, "PBEsol": -0.012}], "agreement": {"margin": 0.01, "all methods": {"on_each_member's_sign": {"agree": 9, "disagree": 0, "too_close_to_tell": 7}, "on_each_pair's_order": {"agree": 87, "disagree": 0, "too_close_to_tell": 33}}, "HSE06 against r2SCAN": {"on_each_member's_sign": {"agree": 9, "disagree": 0, "too_close_to_tell": 7}, "on_each_pair's_order": {"agree": 90, "disagree": 0, "too_close_to_tell": 30}, "mean_difference": 0.00225, "mean_absolute_difference_as_percent_of_the_mean_size": 19.8, "mean_absolute_difference_in_changes_between_members_as_percent_of_their_mean_size": 16.5}, "PBEsol against r2SCAN": {"on_each_member's_sign": {"agree": 11, "disagree": 0, "too_close_to_tell": 5}, "on_each_pair's_order": {"agree": 95, "disagree": 0, "too_close_to_tell": 25}, "mean_difference": 0.00138, "mean_absolute_difference_as_percent_of_the_mean_size": 12.3, "mean_absolute_difference_in_changes_between_members_as_percent_of_their_mean_size": 13.0}}}, {"quantity": "the segregation energy on the next site, 3.1 Å from the fault's middle, in eV", "methods_and_checks": [{"for": ["Li on a site of Zn, at a charge of −1", "Na on a site of Zn, at a charge of −1", "Cu on a site of Zn, at a charge of −1", "Ag on a site of Zn, at a charge of −1"], "about": "Each energy is against a site far from the fault, and is negative where the fault binds the guest. The fault is polar: in r²SCAN an electron's potential energy steps by −0.018 eV across it, as the height rises towards the cation face. So a negative guest lies 0.018 eV higher anywhere below the fault, until free carriers screen the step. Its energies are shifted to count from the crystal on the other side, with the repeated cell's own field taken out. Every method takes r²SCAN's step, so they agree more than they otherwise would. r²SCAN relaxed a member in our DFT code, with plane waves and PAW, and any other functional is a single point on that structure, scaled to its own volume but for HSE06 and TASK. No segregation energy has been checked against a measurement."}, {"for": ["Be on a site of Zn, neutral", "Mg on a site of Zn, neutral", "Ca on a site of Zn, neutral", "Mn on a site of Zn, neutral", "Co on a site of Zn, neutral", "Cd on a site of Zn, neutral", "Hg on a site of Zn, neutral"], "about": "Each energy is against a site far from the fault, and is negative where the fault binds the guest. r²SCAN relaxed a member in our DFT code, with plane waves and PAW, and any other functional is a single point on that structure, scaled to its own volume but for HSE06 and TASK. No segregation energy has been checked against a measurement."}, {"for": ["Al on a site of Zn, at a charge of +1", "Sc on a site of Zn, at a charge of +1", "Fe on a site of Zn, at a charge of +1", "Ga on a site of Zn, at a charge of +1", "In on a site of Zn, at a charge of +1"], "about": "Each energy is against a site far from the fault, and is negative where the fault binds the guest. The fault is polar: in r²SCAN an electron's potential energy steps by −0.018 eV across it, as the height rises towards the cation face. So a positive guest lies 0.018 eV higher anywhere above the fault, until free carriers screen the step. Its energies are shifted to count from the crystal on the other side, with the repeated cell's own field taken out. Every method takes r²SCAN's step, so they agree more than they otherwise would. r²SCAN relaxed a member in our DFT code, with plane waves and PAW, and any other functional is a single point on that structure, scaled to its own volume but for HSE06 and TASK. No segregation energy has been checked against a measurement."}], "members": [{"member": "Li on a site of Zn, at a charge of −1", "r2SCAN": 0.007, "HSE06": 0.009, "PBEsol": 0.009}, {"member": "Be on a site of Zn, neutral", "r2SCAN": 0.016, "HSE06": 0.018, "PBEsol": 0.015}, {"member": "Na on a site of Zn, at a charge of −1", "r2SCAN": -0.007, "HSE06": -0.006, "PBEsol": -0.006}, {"member": "Mg on a site of Zn, neutral", "r2SCAN": -0.014, "HSE06": -0.012, "PBEsol": -0.015}, {"member": "Al on a site of Zn, at a charge of +1", "r2SCAN": -0.001, "HSE06": 0.003, "PBEsol": -0.003}, {"member": "Ca on a site of Zn, neutral", "r2SCAN": -0.03, "HSE06": -0.027, "PBEsol": -0.031}, {"member": "Sc on a site of Zn, at a charge of +1", "r2SCAN": -0.03, "HSE06": -0.024, "PBEsol": -0.033}, {"member": "Mn on a site of Zn, neutral", "r2SCAN": -0.013, "HSE06": -0.012, "PBEsol": -0.012}, {"member": "Fe on a site of Zn, at a charge of +1", "r2SCAN": -0.007, "HSE06": -0.005, "PBEsol": -0.01}, {"member": "Co on a site of Zn, neutral", "r2SCAN": 0.017, "HSE06": 0.009, "PBEsol": 0.029}, {"member": "Cu on a site of Zn, at a charge of −1", "r2SCAN": 0.027, "HSE06": 0.022, "PBEsol": 0.03}, {"member": "Ga on a site of Zn, at a charge of +1", "r2SCAN": 0.002, "HSE06": 0.005, "PBEsol": 0.0}, {"member": "Ag on a site of Zn, at a charge of −1", "r2SCAN": 0.008, "HSE06": 0.008, "PBEsol": 0.012, "r2SCAN in VASP": 0.007}, {"member": "Cd on a site of Zn, neutral", "r2SCAN": -0.013, "HSE06": -0.011, "PBEsol": -0.012}, {"member": "In on a site of Zn, at a charge of +1", "r2SCAN": -0.011, "HSE06": -0.007, "PBEsol": -0.012}, {"member": "Hg on a site of Zn, neutral", "r2SCAN": -0.012, "HSE06": -0.01, "PBEsol": -0.011}], "agreement": {"margin": 0.01, "all methods": {"on_each_member's_sign": {"agree": 7, "disagree": 0, "too_close_to_tell": 9}, "on_each_pair's_order": {"agree": 75, "disagree": 0, "too_close_to_tell": 45}}, "HSE06 against r2SCAN": {"on_each_member's_sign": {"agree": 7, "disagree": 0, "too_close_to_tell": 9}, "on_each_pair's_order": {"agree": 78, "disagree": 0, "too_close_to_tell": 42}, "mean_difference": 0.00131, "mean_absolute_difference_as_percent_of_the_mean_size": 21.9, "mean_absolute_difference_in_changes_between_members_as_percent_of_their_mean_size": 18.1}, "PBEsol against r2SCAN": {"on_each_member's_sign": {"agree": 10, "disagree": 0, "too_close_to_tell": 6}, "on_each_pair's_order": {"agree": 78, "disagree": 0, "too_close_to_tell": 42}, "mean_difference": 0.000687, "mean_absolute_difference_as_percent_of_the_mean_size": 18.1, "mean_absolute_difference_in_changes_between_members_as_percent_of_their_mean_size": 19.7}}}]}